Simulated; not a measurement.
{"formula": "BaMnPoO6", "space_group": "P312", "property": "orbital make-up of the electronic states", "method": {"name": "r²SCAN, with Löwdin's projections of the states", "program": "our DFT code", "known_error": "In our tests on 61 crystals, our DFT code and VASP agreed within 0.05 eV on a centre and 1 point on a share nine times in ten, but another choice of orbitals often changes a share by 10 to 60% of itself, and typically moves a centre by 0.1 eV, or by 0.3 for an early metal's d and 0.7 for a metal's p."}, "notes": ["Our DFT code projects the states on free atoms' orbitals, made orthogonal by Löwdin's method, and our own script averages over energy, so counts and shares are approximate.", "A shell's centre is the mean energy of the middle 80% of its filled states, over all its element's atoms, and its marks are the means around their 10% and 90% points. Its count includes its share of the bonds, so a formally empty shell has one too.", "What a shell has below the lowest energy that is counted, as in the 2s bands of N, O and F, is left out, so its count can be short.", "Energies are from the valence-band top, and states are counted down to −12 eV, or −17 for Ba 5p. A shell may have gaps between its marks, so its centre is a mean and needn't be a level. Weight in a distant band can pull a mark far out, and the centre too.", "The shares of the highest filled and the lowest empty state are means over any states that are degenerate with them. Those within 0.3 eV can differ, since a flatter band nearby can outweigh that state.", "The rest of the states lies in shells that aren't named, such as most elements' outer s, or in no orbital, as between the atoms. Most metals' empty p shells aren't projected on, so their neighbours' counts and shares take in part of that weight.", "The empty d shell of Ba is projected on for the shares, and not for the counts.", "The d shell of Ba is wide enough to take in part of the neighbours' states, so its weight in the filled states can be too high.", "These states are calculated without spin–orbit coupling, which would split Ba 5p and Po 6p.", "The remaining notes are on the crystal's structure and ground state.", "Nearly all the compounds of Po from which the hull is built are copies of like elements' compounds, so a missing competing phase is likelier than usual.", "r²SCAN can choose the wrong magnetic order, or give one to a crystal that really has none."], "caution": "The crystal's structure or ground state is in some doubt; see the notes after the results.", "values": {"filled_shells": {"Ba 5p": {"electrons_per_atom": 5.9, "centre_eV": -10.01, "lower_mark_eV": -10.4, "upper_mark_eV": -8.9}, "Mn 3d": {"electrons_per_atom": 4.8, "centre_eV": -2.74, "lower_mark_eV": -5.0, "upper_mark_eV": -0.2}, "Po 6p": {"electrons_per_atom": 1.3, "centre_eV": -4.6, "lower_mark_eV": -5.2, "upper_mark_eV": -2.2}, "O 2p": {"electrons_per_atom": 5.0, "centre_eV": -2.12, "lower_mark_eV": -4.8, "upper_mark_eV": -0.5}}, "shares_within_0.3_eV_of_the_valence_band_top_percent": {"O 2p": 64, "Mn 3d": 32, "Ba 5d": 1, "the rest": 3}, "shares_within_0.3_eV_of_the_conduction_band_bottom_percent": {"O 2p": 51, "Mn 3d": 24, "Ba 5d": 1, "the rest": 24}, "shares_of_the_highest_filled_state_percent": {"O 2p": 63, "Mn 3d": 33, "the rest": 2}, "shares_of_the_lowest_empty_state_percent": {"O 2p": 49, "Mn 3d": 21, "the rest": 29}}, "structure": {"cell": {"a": 5.254, "c": 5.813}, "sites": [["Ba", "1a", 0, 0, 0], ["Mn", "1d", "1/3", "2/3", 0.5], ["Po", "1f", "2/3", "1/3", 0.5], ["O", "6l", 0.0211, 0.3944, 0.6916]], "relaxed_in": "r²SCAN", "starting_structure": "a guess, made by putting other elements into another crystal's structure, with its cell estimated from like compounds, by learned potentials and a fit to DFT's volumes"}, "ground_state": {"method": "r²SCAN", "program": "our DFT code", "energy_above_hull_meV_per_atom": 47, "magnetic_order": "antiferromagnetic"}, "notes_on_the_results": {"notes": ["The highest energy at which Ba 5p holds most of the states is −9.52 eV, and the next band begins 4.20 eV above that.", "The remaining notes are on the crystal's structure and ground state.", "A non-collinear magnetic order, of which none was calculated, is likely to be lower.", "Without a U, the gap in r²SCAN of a compound with moments on an open d shell can be several times too narrow."]}, "run_times": {"this_property": ["Our DFT code, r²SCAN single point with density of states, 2 runs (18 atoms, 6×6×6 k-mesh, 12×12×12 k-mesh for the density of states, spin-polarised): 2.8 to 5.2 min each on 16 vCPUs.", "Of these, the runs added for the analysis of the shells (methods run: r²SCAN) used 45 vCPU-minutes.", "Of these, the runs added for the analysis of the band edges (methods run: r²SCAN) used 83 vCPU-minutes.", "A calculation may also rest on runs that weren't added for it."]}}